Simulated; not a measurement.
{"formula": "IrNb3(PO4)6", "space_group": "R3", "property": "Bader charges", "method": {"name": "r²SCAN, with Bader's analysis of the density", "program": "our DFT code", "known_error": "In our tests on over 100 crystals, our DFT code's and VASP's mean charges of an element differed by 0.01 e in the median, and by about 0.3 e at most, in perchlorates, where our DFT code's match a calculation with all the electrons."}, "notes": ["A Bader charge is not an oxidation state: in a salt it's usually smaller, and in an alloy it also counts how the atoms share the space.", "Our own script averages the atoms' charges, and gives any maximum of the density on a bond between two like atoms of a non-metal or metalloid to those atoms.", "The values leave out spin–orbit coupling.", "The remaining notes are on the crystal's structure and ground state.", "In our tests on compounds of Rh, Ir, Pd, Pt or Au with oxygen or a halogen, the gap in r²SCAN was typically 30 to 50% narrower than HSE06's, which may itself be too wide.", "With spin–orbit coupling a gap in r²SCAN is usually too narrow, so it needn't be nearer the real one than the gap without."], "structure": {"cell": {"a": 8.592, "c": 22.291}, "sites": [["Ir", "3a", 0, 0, 0.002], ["Nb", "3a", 0, 0, 0.2171], ["Nb", "3a", 0, 0, 0.4991], ["Nb", "3a", 0, 0, 0.7138], ["P", "9b", 0.0053, 0.2808, 0.105], ["P", "9b", 0.0067, 0.7179, 0.6079], ["O", "9b", 0.0067, 0.8188, 0.5508], ["O", "9b", 0.0041, 0.8153, 0.2664], ["O", "9b", 0.0565, 0.2152, 0.7605], ["O", "9b", 0.0719, 0.2209, 0.0525], ["O", "9b", 0.1471, 0.4786, 0.1167], ["O", "9b", 0.1587, 0.4743, 0.8297], ["O", "9b", 0.1764, 0.7146, 0.3278], ["O", "9b", 0.188, 0.7354, 0.614]], "relaxed_in": "r²SCAN", "starting_structure": "a guess, made by putting other elements into another crystal's structure, and relaxing or resizing it with learned potentials"}, "values": {"mean_charges_e": {"Ir": 1.75, "Nb": 3.03, "P": 3.91, "O": -1.43}, "mean_basin_volumes_Å3": {"Ir": 13.3, "Nb": 8.8, "P": 2.8, "O": 16.1}}, "ground_state": {"method": "r²SCAN", "program": "our DFT code", "energy_above_hull_meV_per_atom": 0, "magnetic_order": "none"}, "notes_on_the_results": {"notes": ["The basins leave out 7% of the cell, where the density is under 0.001 electrons per bohr³."]}, "run_times": {"this_property": ["Our DFT code, r²SCAN single point with Bader charges (34 atoms, 98 k-points): 29 s on 16 vCPUs (AMD EPYC)."]}}